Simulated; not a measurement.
{"formula": "Fr2LiGdAt6", "space_group": "Fm-3m", "property": "relaxed structure and formation energy", "method": {"name": "r²SCAN+rVV10", "program": "our DFT code", "known_error": "On compounds with a large volume per atom in our tests, it missed measured formation enthalpies by 0.06 eV per atom and volumes by 1.7% on average."}, "notes": ["DFT took every step of the relaxation. No distortion of lower symmetry was looked for, except any that an order of spins or orbitals brings, so the crystal may be unstable against one.", "The values with spin–orbit coupling rest on a further run, with no atom moved and the spins started along c. All the others leave it out. In our tests on six compounds, our DFT code and VASP differed by 0.01 eV per atom on average in the coupling's effect on the formation energy.", "The hull is built from a list of measured and predicted phases of these elements, in the same method. Most of those were relaxed by a learned potential and then loosely by DFT, which in a few left the potential's cell as it was.", "Our list of phases has no other structure of this formula, so none was compared.", "Nearly all the compounds of At and Fr from which the hull is built are copies of like elements' compounds, so a missing competing phase is likelier than usual.", "Spin–orbit coupling, left out unless a result names it, is strong in At. In our r²SCAN tests it raised four astatides' formation energies by 0.2 eV per At atom, lowered KAtF₄'s by as much, and narrowed the astatides' gaps by up to 0.9 eV.", "Astatine and francium have no stable isotopes, so this crystal is radioactive.", "Its gap is called direct or indirect in the zone of the magnetic cell, which is twice as large as the crystal's primitive cell and folds its bands.", "The gap in r²SCAN+rVV10 is typically 20 to 30% too narrow, by our tests.", "With spin–orbit coupling a gap in r²SCAN+rVV10 is usually too narrow, so it needn't be nearer the real one than the gap without.", "r²SCAN+rVV10 can choose the wrong magnetic order, or give one to a crystal that really has none."], "caution": "Some of these results are doubtful; see the notes after them.", "values": {"formation_energy_eV_per_atom": -1.397, "energy_above_hull_meV_per_atom": 5, "band_gap_eV": 2.12, "gap_is_direct": true, "least_direct_gap_eV": 2.12, "density_g_per_cm3": 6.74, "volume_Å3_per_atom": 46.07, "magnetic_order": "antiferromagnetic", "kind_of_order_is_decided_in_this_method": false, "net_moment_μB_per_formula_unit": 0.0, "formation_energy_with_spin_orbit_eV_per_atom": -1.275, "band_gap_with_spin_orbit_eV": 1.5, "dimensions_of_bonding": 3, "is_polar": false, "nearest_neighbours_Å": {"Li–At": 3.02, "Gd–At": 3.11, "Fr–At": 4.33}, "neighbours": {"Fr": "12 At at 4.33 Å [FrAt₁₂ cuboctahedron]", "Li": "6 At at 3.02 Å [LiAt₆ octahedron]", "Gd": "6 At at 3.11 Å [GdAt₆ octahedron]", "At": "1 Li at 3.02 Å, 1 Gd at 3.11 Å and 4 Fr at 4.33 Å"}, "lowest_mixture_of_other_formulas": [{"formula": "Fr3Gd2At9", "space_group": "P6_3/mmc", "share_of_atoms": 0.467, "formation_energy_eV_per_atom": -1.447, "structure_is_by_analogy": true}, {"formula": "Fr3GdAt6", "space_group": "P4_2/m", "share_of_atoms": 0.333, "formation_energy_eV_per_atom": -1.491, "structure_is_by_analogy": true}, {"formula": "LiAt", "space_group": "P6_3/mmc", "share_of_atoms": 0.2, "formation_energy_eV_per_atom": -1.147, "structure_is_by_analogy": true}], "energy_above_that_mixture_meV_per_atom": 5}, "structure": {"cell": {"a": 12.26}, "sites": [["Fr", "8c", 0.25, 0.25, 0.25], ["Li", "4a", 0, 0, 0], ["Gd", "4b", 0.5, 0.5, 0.5], ["At", "24e", 0.2462, 0, 0]], "relaxed_in": "r²SCAN+rVV10", "before_relaxation": {"source": "a guess, made by putting other elements into another crystal's structure, with its cell estimated from like compounds, by learned potentials and a fit to DFT's volumes", "space_group": "Fm-3m", "cell": {"a": 12.596}, "sites": [["Fr", "8c", 0.25, 0.25, 0.25], ["Li", "4a", 0, 0, 0], ["Gd", "4b", 0.5, 0.5, 0.5], ["At", "24e", 0.2487, 0, 0]]}}, "notes_on_the_results": {"notes": ["The formation energy is relative to bcc Fr (a calculated form, as the solid has never been made), bcc Li, ferromagnetic hcp Gd and solid At₂ (a calculated form, as the solid has never been made).", "The relaxed crystal is itself among the listed phases, one built by analogy with a form of Cs₂LiYI₆.", "The magnetic order is undecided, since the lowest states are too close to rank with confidence. The spins lie 8.7 Å or more apart and hardly couple, so they would be paramagnetic at all but the lowest temperatures.", "Its band edges weren't searched for again with spin–orbit coupling, so its gap with that may be too wide."]}, "run_times": {"relaxation_and_ground_state": ["Our DFT code, r²SCAN+rVV10 single point, 4 runs (spin-polarised): from 66 s (10 atoms, 16 k-points, light settings) to 2.2 min (20 atoms, 8 k-points, light settings) on 4 vCPUs (Intel Xeon), summing to 6.8 min.", "Our DFT code, r²SCAN+rVV10 single point (20 atoms, 16 k-points, spin-polarised, light settings): 41 s on 16 vCPUs (Intel Xeon).", "Our DFT code, r²SCAN+rVV10 relaxation, 4 runs (spin-polarised): from 53 s (10 atoms, 5×5×5 k-mesh, 2 steps) to 6.5 min (20 atoms, 64 k-points, 2 steps) on 16 vCPUs (Intel Xeon), summing to 12 min.", "Our DFT code, r²SCAN+rVV10 single point with band energies, 3 runs (20 atoms, spin-polarised): from 2.2 min (16 k-points, bands at 6 k-points) to 4.0 min (64 k-points, bands at 20 k-points) on 16 vCPUs (Intel Xeon), summing to 8.9 min.", "Our DFT code, r²SCAN+rVV10+SOC single point with band energies (20 atoms, 16 k-points, bands at 6 k-points): 24 min on 16 vCPUs (Intel Xeon).", "Together these used 13 vCPU-hours."]}}